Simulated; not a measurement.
{"series": "Nb clusters on bare rutile TiO₂(110)", "what_changes": "the number of atoms", "about": "These values are gathered from the members' own records, and the series may have further members that aren't given here. A pair of members is compared in the methods that have both. The methods disagree on it if two put it in opposite orders, each by more than any stated margin, and it's otherwise too close to tell if one is within that margin. Signs are counted likewise. A percentage is null where the mean size is within the margin. Agreement between methods doesn't show that they're right.", "quantities": [{"quantity": "binding of the last atom, against a lone adatom, in eV", "methods_and_checks": ["Slab DFT in our DFT code, on the lowest flat and heaped clusters that a search with learned potentials and DFT found. Each semilocal method relaxed those, and any hybrid's or VASP's values are single points. A positive binding is a gain. One that breaks or much stretches a bond of the slab counts as reacted, and is used only where no other was found, or where most clusters react. A cluster is heaped if an atom sits on top of others, or stands over 1.2 Å above one and clearly further from the slab, so an upright one counts. Any other is called flat, and can be tilted, puckered or even three-dimensional. Either may be a saddle. This method missed our own marks against measurements. In r²SCAN+rVV10, dimers' binding on metals had a median error of 47% (0.09 eV; always guessing the measured median gives 34%), too strong in 6 of 14, with the right sign in 10 of 11 changes over 0.1 eV. Lone atoms' binding, nearly all on metals, had a median error of 26% (0.53 eV; always guessing the measured median gives 15%), too strong in 21 of 26, with the right sign in 48 of 62 changes over 0.1 eV. Whether the flat cluster of six is the lower gave the observed wetting in 50 of 59 pairs, and wrongly said 'wets' in 9 and 'does not wet' in 0, while guessing that metals alone are wetted gets 50. No nitride, silica or passivated face was among these. The search can miss a form's lowest cluster, and the slab, its mesh or a sheet's cell can be too small. A search of twice the effort from another seed, on 25 random pairs whose surface mostly stays intact, ended over 0.1 eV lower for 8 of 129 structures and as much higher for 1 (by at most 1.2 eV, or 11% of that one's binding against free atoms). It found 6 forms that the first hadn't, and missed 3. With a denser mesh (and a metal one layer thicker) or a wider sheet, the binding per atom of 12 clusters of four against free atoms moved by at most 0.09 eV (2%). Heaped less flat moved by at most 0.11 eV (10% of its mean size), but for one case whose new search missed the lowest heap, by 2.0 eV."], "members": [{"member": "2 atoms", "note": "A reacted structure lies 1.7 eV lower in r²SCAN+rVV10. Its own record lists doubts.", "r²SCAN+rVV10": 0.73, "HSE06+D3(BJ)": 1.4}, {"member": "3 atoms", "note": "A reacted structure lies 1.1 eV lower in r²SCAN+rVV10. Its own record lists doubts.", "r²SCAN+rVV10": 0.47}, {"member": "4 atoms", "note": "A reacted structure lies 0.5 eV lower in r²SCAN+rVV10. Its own record lists doubts.", "r²SCAN+rVV10": 2.17}, {"member": "5 atoms", "note": "A reacted structure lies 1.0 eV lower in r²SCAN+rVV10. Its own record lists doubts.", "r²SCAN+rVV10": 0.66}, {"member": "6 atoms", "note": "A reacted structure lies 0.8 eV lower in r²SCAN+rVV10. Its own record lists doubts.", "r²SCAN+rVV10": 0.36}]}, {"quantity": "energy per atom over the bulk metal, in eV", "methods_and_checks": ["Slab DFT in our DFT code, on the lowest flat and heaped clusters that a search with learned potentials and DFT found. Each semilocal method relaxed those, and any hybrid's or VASP's values are single points. A positive binding is a gain. One that breaks or much stretches a bond of the slab counts as reacted, and is used only where no other was found, or where most clusters react. A cluster is heaped if an atom sits on top of others, or stands over 1.2 Å above one and clearly further from the slab, so an upright one counts. Any other is called flat, and can be tilted, puckered or even three-dimensional. Either may be a saddle. This method missed our own marks against measurements. In r²SCAN+rVV10, dimers' binding on metals had a median error of 47% (0.09 eV; always guessing the measured median gives 34%), too strong in 6 of 14, with the right sign in 10 of 11 changes over 0.1 eV. Lone atoms' binding, nearly all on metals, had a median error of 26% (0.53 eV; always guessing the measured median gives 15%), too strong in 21 of 26, with the right sign in 48 of 62 changes over 0.1 eV. Whether the flat cluster of six is the lower gave the observed wetting in 50 of 59 pairs, and wrongly said 'wets' in 9 and 'does not wet' in 0, while guessing that metals alone are wetted gets 50. No nitride, silica or passivated face was among these. The search can miss a form's lowest cluster, and the slab, its mesh or a sheet's cell can be too small. A search of twice the effort from another seed, on 25 random pairs whose surface mostly stays intact, ended over 0.1 eV lower for 8 of 129 structures and as much higher for 1 (by at most 1.2 eV, or 11% of that one's binding against free atoms). It found 6 forms that the first hadn't, and missed 3. With a denser mesh (and a metal one layer thicker) or a wider sheet, the binding per atom of 12 clusters of four against free atoms moved by at most 0.09 eV (2%). Heaped less flat moved by at most 0.11 eV (10% of its mean size), but for one case whose new search missed the lowest heap, by 2.0 eV."], "members": [{"member": "2 atoms", "note": "A reacted structure lies 1.7 eV lower in r²SCAN+rVV10. Its own record lists doubts.", "r²SCAN+rVV10": 1.67, "PBEsol": 1.75, "rev-vdW-DF2": 1.69}, {"member": "3 atoms", "note": "A reacted structure lies 1.1 eV lower in r²SCAN+rVV10. Its own record lists doubts.", "r²SCAN+rVV10": 1.63, "PBEsol": 1.72, "rev-vdW-DF2": 1.68}, {"member": "4 atoms", "note": "A reacted structure lies 0.5 eV lower in r²SCAN+rVV10. Its own record lists doubts.", "r²SCAN+rVV10": 1.19, "PBEsol": 1.24, "rev-vdW-DF2": 1.23}, {"member": "5 atoms", "note": "A reacted structure lies 1.0 eV lower in r²SCAN+rVV10. Its own record lists doubts.", "r²SCAN+rVV10": 1.23, "PBEsol": 1.27, "rev-vdW-DF2": 1.22}, {"member": "6 atoms", "note": "A reacted structure lies 0.8 eV lower in r²SCAN+rVV10. Its own record lists doubts.", "r²SCAN+rVV10": 1.3, "PBEsol": 1.29, "rev-vdW-DF2": 1.25}], "agreement": {"margin": 0.04, "all methods": {"on_each_member's_sign": {"agree": 5, "disagree": 0}, "on_each_pair's_order": {"agree": 6, "disagree": 0, "too_close_to_tell": 4}}, "PBEsol against r²SCAN+rVV10": {"on_each_member's_sign": {"agree": 5, "disagree": 0}, "on_each_pair's_order": {"agree": 7, "disagree": 0, "too_close_to_tell": 3}, "mean_difference": 0.05, "mean_absolute_difference_as_percent_of_the_mean_size": 3.8, "mean_absolute_difference_in_changes_between_members_as_percent_of_their_mean_size": 17.6}, "rev-vdW-DF2 against r²SCAN+rVV10": {"on_each_member's_sign": {"agree": 5, "disagree": 0}, "on_each_pair's_order": {"agree": 6, "disagree": 0, "too_close_to_tell": 4}, "mean_difference": 0.01, "mean_absolute_difference_as_percent_of_the_mean_size": 2.4, "mean_absolute_difference_in_changes_between_members_as_percent_of_their_mean_size": 18.4}}}, {"quantity": "heaped less flat, for the whole cluster (positive if flat is lower), in eV", "methods_and_checks": ["Slab DFT in our DFT code, on the lowest flat and heaped clusters that a search with learned potentials and DFT found. Each semilocal method relaxed those, and any hybrid's or VASP's values are single points. A positive binding is a gain. One that breaks or much stretches a bond of the slab counts as reacted, and is used only where no other was found, or where most clusters react. A cluster is heaped if an atom sits on top of others, or stands over 1.2 Å above one and clearly further from the slab, so an upright one counts. Any other is called flat, and can be tilted, puckered or even three-dimensional. Either may be a saddle. This method missed our own marks against measurements. In r²SCAN+rVV10, dimers' binding on metals had a median error of 47% (0.09 eV; always guessing the measured median gives 34%), too strong in 6 of 14, with the right sign in 10 of 11 changes over 0.1 eV. Lone atoms' binding, nearly all on metals, had a median error of 26% (0.53 eV; always guessing the measured median gives 15%), too strong in 21 of 26, with the right sign in 48 of 62 changes over 0.1 eV. Whether the flat cluster of six is the lower gave the observed wetting in 50 of 59 pairs, and wrongly said 'wets' in 9 and 'does not wet' in 0, while guessing that metals alone are wetted gets 50. No nitride, silica or passivated face was among these. The search can miss a form's lowest cluster, and the slab, its mesh or a sheet's cell can be too small. A search of twice the effort from another seed, on 25 random pairs whose surface mostly stays intact, ended over 0.1 eV lower for 8 of 129 structures and as much higher for 1 (by at most 1.2 eV, or 11% of that one's binding against free atoms). It found 6 forms that the first hadn't, and missed 3. With a denser mesh (and a metal one layer thicker) or a wider sheet, the binding per atom of 12 clusters of four against free atoms moved by at most 0.09 eV (2%). Heaped less flat moved by at most 0.11 eV (10% of its mean size), but for one case whose new search missed the lowest heap, by 2.0 eV."], "members": [{"member": "3 atoms", "note": "A reacted structure lies 1.1 eV lower in r²SCAN+rVV10. Its own record lists doubts.", "r²SCAN+rVV10": 1.48, "PBEsol": 1.23, "rev-vdW-DF2": 0.96}, {"member": "4 atoms", "note": "A reacted structure lies 0.5 eV lower in r²SCAN+rVV10. Its own record lists doubts.", "r²SCAN+rVV10": 2.25, "HSE06+D3(BJ)": 2.26}, {"member": "5 atoms", "note": "A reacted structure lies 1.0 eV lower in r²SCAN+rVV10. Its own record lists doubts.", "r²SCAN+rVV10": -1.08, "PBEsol": -0.99, "rev-vdW-DF2": -1.09}, {"member": "6 atoms", "note": "A reacted structure lies 0.8 eV lower in r²SCAN+rVV10. Its own record lists doubts.", "r²SCAN+rVV10": -0.22, "HSE06+D3(BJ)": -0.24}], "agreement": {"margin": 0.05, "all methods": {"on_each_member's_sign": {"agree": 4, "disagree": 0}, "on_each_pair's_order": {"agree": 2, "disagree": 0}}, "PBEsol against r²SCAN+rVV10": {"on_each_member's_sign": {"agree": 2, "disagree": 0}, "on_each_pair's_order": {"agree": 1, "disagree": 0}, "mean_difference": -0.08, "mean_absolute_difference_as_percent_of_the_mean_size": 13.3, "mean_absolute_difference_in_changes_between_members_as_percent_of_their_mean_size": 13.3}, "rev-vdW-DF2 against r²SCAN+rVV10": {"on_each_member's_sign": {"agree": 2, "disagree": 0}, "on_each_pair's_order": {"agree": 1, "disagree": 0}, "mean_difference": -0.265, "mean_absolute_difference_as_percent_of_the_mean_size": 20.7, "mean_absolute_difference_in_changes_between_members_as_percent_of_their_mean_size": 19.9}, "HSE06+D3(BJ) against r²SCAN+rVV10": {"on_each_member's_sign": {"agree": 2, "disagree": 0}, "on_each_pair's_order": {"agree": 1, "disagree": 0}, "mean_difference": -0.005, "mean_absolute_difference_as_percent_of_the_mean_size": 1.2, "mean_absolute_difference_in_changes_between_members_as_percent_of_their_mean_size": 1.2}}}]}